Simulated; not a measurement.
{"series": "Adsorption of ZrCl4 on β-Ga₂O₃(010)", "what_changes": "how the surface is ended", "about": "These values are gathered from the members' own records, and the series may have further members that aren't given here. A pair of members is compared in the methods that have both. The methods disagree on it if two put it in opposite orders, each by more than any stated margin, and it's otherwise too close to tell if one is within that margin. Signs are counted likewise. A percentage is null where the mean size is within the margin. Agreement between methods doesn't show that they're right.", "quantities": [{"quantity": "adsorption energy, in eV", "methods_and_checks": ["Plane-wave PAW DFT, with one adsorbate in a periodic slab's cell. A learned potential proposed the poses, r²SCAN+rVV10 relaxed the best, and the other functionals took its lowest structure, which they relaxed again on metals and left as it was elsewhere, so another form may be lower in them. Each value is for the lowest structure found in which the adsorbate stays whole, counted from the clean slab and the free adsorbate, and is negative for binding. A member that reacted in every start, or in effect in its lowest structure, is missing. Reactions weren't searched for and no barrier was calculated, so a member with no remark on a lower product may be only metastable too. Members can also differ in their cell, as each one's coverage shows, and unlike surfaces in their slab's thickness and in how fully they're ended."], "members": [{"member": "bare β-Ga₂O₃(010)", "note": "0.7 per nm²; Zr bonded to the surface's O at 2.08 Å, with 1 Ga–O bond of the slab opened; counted from a metastable form of the clean slab; the search also met a lower product of a reaction, at -4.47 eV in r²SCAN+rVV10; its class is unchecked against measurements", "r²SCAN+rVV10": -3.87, "rev-vdW-DF2": -3.36, "RPBE-D3": -3.05, "HSE06-D3": -4.05, "ωB97M-V": -4.01}, {"member": "fluorinated β-Ga₂O₃(010), with 2.9 terminal F and 8.7 bridging F per nm²", "note": "0.7 per nm²; Zr bonded to the surface's F at 2.18 Å, with 1 Ga–F bond of the slab opened; counted from a metastable form of the clean slab; its class is unchecked against measurements", "r²SCAN+rVV10": -2.34, "rev-vdW-DF2": -1.68, "RPBE-D3": -0.91, "HSE06-D3": -2.19, "ωB97M-V": -2.32}, {"member": "hydroxylated β-Ga₂O₃(010), with 5.8 terminal OH and 5.8 bridging OH per nm²", "note": "0.7 per nm²; Zr bonded to the surface's O at 2.12 Å, hydrogen-bonded, with 1 Zr–Cl bond much stretched; counted from a metastable form of the clean slab; the search also met a lower product of a reaction, at -2.57 eV in r²SCAN+rVV10; its class is unchecked against measurements; its own record has a doubt", "r²SCAN+rVV10": -2.5, "rev-vdW-DF2": -2.01, "RPBE-D3": -1.77, "HSE06-D3": -2.5, "ωB97M-V": -2.63}], "agreement": {"margin": 0.05, "all methods": {"on_each_member's_sign": {"agree": 3, "disagree": 0}, "on_each_pair's_order": {"agree": 3, "disagree": 0}}, "rev-vdW-DF2 against r²SCAN+rVV10": {"on_each_member's_sign": {"agree": 3, "disagree": 0}, "on_each_pair's_order": {"agree": 3, "disagree": 0}, "mean_difference": 0.553, "mean_absolute_difference_as_percent_of_the_mean_size": 19.1, "mean_absolute_difference_in_changes_between_members_as_percent_of_their_mean_size": 11.1}, "RPBE-D3 against r²SCAN+rVV10": {"on_each_member's_sign": {"agree": 3, "disagree": 0}, "on_each_pair's_order": {"agree": 3, "disagree": 0}, "mean_difference": 0.993, "mean_absolute_difference_as_percent_of_the_mean_size": 34.2, "mean_absolute_difference_in_changes_between_members_as_percent_of_their_mean_size": 45.8}, "HSE06-D3 against r²SCAN+rVV10": {"on_each_member's_sign": {"agree": 3, "disagree": 0}, "on_each_pair's_order": {"agree": 3, "disagree": 0}, "mean_difference": -0.01, "mean_absolute_difference_as_percent_of_the_mean_size": 3.8, "mean_absolute_difference_in_changes_between_members_as_percent_of_their_mean_size": 21.6}, "ωB97M-V against r²SCAN+rVV10": {"on_each_member's_sign": {"agree": 3, "disagree": 0}, "on_each_pair's_order": {"agree": 3, "disagree": 0}, "mean_difference": -0.0833, "mean_absolute_difference_as_percent_of_the_mean_size": 3.3, "mean_absolute_difference_in_changes_between_members_as_percent_of_their_mean_size": 10.5}}}]}